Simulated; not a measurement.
{"property": "nucleation of a metal on a surface: a small cluster, flat against heaped", "metal": "Pd", "atoms": 3, "substrate": "TiN(111), with a full layer of O in the places of the next N", "series": ["Pd clusters on TiN(111), with a full layer of O in the places of the next N, by the number of atoms", "Clusters of 3 atoms on TiN(111), with a full layer of O in the places of the next N, by the metal", "Clusters of 3 Pd atoms, by the substrate"], "slab": "The slab was cut from the bulk crystal, with 7 atomic layers, of which 4 are Ti. The lowest 3 are held at the bulk's places. A held layer of O covers its back. Its cell has 108 atoms. The full, ordered layer is an idealised ending.", "method": "Plane-wave PAW DFT, with a dipole correction, a 3×3 k-mesh and 0.15 eV of Gaussian smearing, from which the energies are extrapolated to none. r²SCAN+rVV10 (cutoff 570 eV) chose the structures. RPBE (510 eV) and PBEsol (510 eV) relaxed those again wherever they give a value, with no wider search. All are on r²SCAN+rVV10's lattice. In the DFT code each final energy had a search for lower electronic states with collinear spins, which doesn't try every magnetic order. There is no spin–orbit, zero-point or thermal term, and no vibrations were calculated. The free atom is in each method's lowest state, which needn't be the real atom's.", "search": "The learned potentials PET-MAD-S v1.6.0 and PET-OMat-S v1.0.0 (with D3) and a third one relaxed 370 random, grown and altered starts, and any that split or came within 4.3 Å of its periodic image was dropped. r²SCAN+rVV10 at 450 eV on a 2×2 k-mesh shifted off Γ began to relax 18 of their low structures, and went on with 8, of which 4 had the full settings. A potential also chose some of the relaxations' steps, but every structure here ends on DFT's own forces (at most 0.06 eV/Å, or 0.08 in the other relaxed methods).", "definitions": "A cluster is heaped if an atom sits on top of others, or stands over 1.2 Å above one and clearly further from the slab, so an upright one counts. Any other is called flat, and can be tilted, puckered or even three-dimensional. Either may be a saddle. One under which a bond of the slab has parted counts apart, as reacted. Reactions, alloying and defects weren't searched for. But for their difference, the energies are of the lower of flat and heaped, and a positive binding is a gain.", "known_errors": "This method missed our own marks against measurements. In r²SCAN+rVV10, dimers' binding on metals had a median error of 47% (0.09 eV; always guessing the measured median gives 34%), too strong in 6 of 14, with the right sign in 10 of 11 changes over 0.1 eV. Lone atoms' binding, nearly all on metals, had a median error of 26% (0.53 eV; always guessing the measured median gives 15%), too strong in 21 of 26, with the right sign in 48 of 62 changes over 0.1 eV. Whether the flat cluster of six is the lower gave the observed wetting in 50 of 59 pairs, and wrongly said 'wets' in 9 and 'does not wet' in 0, while guessing that metals alone are wetted gets 50. No nitride, silica or passivated face was among these. A search of twice the effort from another seed, on 25 random pairs of this sort, ended over 0.1 eV lower for 8 of 129 structures and as much higher for 1 (by at most 1.2 eV, or 11% of that one's binding against free atoms). It found 6 forms that the first hadn't, and missed 3. With a denser mesh (and a metal one layer thicker) or a wider sheet, the binding per atom of 12 clusters of four against free atoms moved by at most 0.09 eV (2%). Heaped less flat moved by at most 0.11 eV (10% of its mean size), but for one case whose new search missed the lowest heap, by 2.0 eV.", "doubts": ["Bulk Pd is magnetic in r²SCAN+rVV10 and RPBE, which the real metal isn't."], "energies_eV": {"heaped less flat, for the whole cluster (positive if flat is lower)": {"r²SCAN+rVV10": 0.35, "RPBE": -0.17, "PBEsol": 0.21}, "binding per atom, against lone adatoms": {"r²SCAN+rVV10": 0.34, "RPBE": 0.41, "PBEsol": 0.34}, "binding of the last atom, against a lone adatom": {"r²SCAN+rVV10": 0.75, "RPBE": 0.97, "PBEsol": 0.74}, "energy per atom over the bulk metal": {"r²SCAN+rVV10": 2.27, "RPBE": 1.83, "PBEsol": 2.33}, "binding per atom, against free atoms": {"r²SCAN+rVV10": 2.17, "RPBE": 1.26, "PBEsol": 2.11}}, "agreement_on_the_sign": {"heaped less flat, for the whole cluster (positive if flat is lower)": "the methods disagree", "binding per atom, against lone adatoms": "all 3 methods agree"}, "structures_in_r²SCAN+rVV10": {"surface_cell_ang": [[10.35, 0.0], [-5.17, 8.96]], "flat": {"shape": "planar", "raised_atoms": 0, "distances_between_neighbours_ang": [2.6, 2.6, 2.6], "each_atom's_nearest_in_the_slab_ang": ["O 2.15", "O 2.15", "O 2.07"], "heights_over_the_clean_slab's_highest_atom_but_H_ang": [1.75, 1.75, 1.95], "largest_move_of_a_slab_atom_but_H_ang": 0.15, "bader_charge_e": 0.76, "atoms'_Hirshfeld_moments_muB": [0.3, 0.3, 0.2], "moment_of_the_cell_muB": 0.8, "work_function_eV": 4.35, "binding_within_the_cluster_lifted_off_and_frozen_eV": 4.06, "binding_of_that_frozen_cluster_to_the_slab_eV": 2.44, "distance_to_its_periodic_image_ang": 8.2, "atoms_from_its_middle_ang": ["Pd 0.75 -1.30 -0.07", "Pd -1.50 0.00 -0.07", "Pd 0.75 1.30 0.13"], "nearest_slab_atoms_ang": ["O 0.39 0.68 -1.81", "O -2.34 -1.01 -1.77", "O 0.30 -2.53 -1.77", "Ti 1.16 -0.96 -2.70", "Ti -1.41 0.53 -2.70", "O 2.94 -0.94 -1.78", "O -2.29 2.07 -1.78", "O 0.32 3.55 -1.80", "O 2.91 2.05 -1.80", "Ti 1.22 2.11 -2.85"]}, "heaped": {"shape": "planar", "raised_atoms": 1, "distances_between_neighbours_ang": [2.45, 2.49, 2.49], "each_atom's_nearest_in_the_slab_ang": ["O 2.07", "O 4.48", "O 2.07"], "heights_over_the_clean_slab's_highest_atom_but_H_ang": [2.06, 4.17, 2.06], "largest_move_of_a_slab_atom_but_H_ang": 0.05, "bader_charge_e": 0.49, "atoms'_Hirshfeld_moments_muB": [-0.1, -0.6, -0.1], "moment_of_the_cell_muB": -0.8, "work_function_eV": 4.8, "binding_within_the_cluster_lifted_off_and_frozen_eV": 4.22, "binding_of_that_frozen_cluster_to_the_slab_eV": 1.93, "distance_to_its_periodic_image_ang": 8.3, "atoms_from_its_middle_ang": ["Pd 0.17 1.22 -0.70", "Pd -0.33 0.00 1.41", "Pd 0.17 -1.22 -0.70"], "nearest_slab_atoms_ang": ["O 0.53 -1.52 -2.72", "O 0.53 1.52 -2.72", "O -2.08 0.00 -2.76", "Ti -1.21 1.50 -3.70", "Ti -1.21 -1.49 -3.70"]}}, "lone_adatom": {"binding_against_the_free_atom_eV": {"r²SCAN+rVV10": 1.83, "RPBE": 0.85, "PBEsol": 1.77}, "in_r²SCAN+rVV10": {"each_atom's_nearest_in_the_slab_ang": ["O 2.31, O 2.35, O 2.35, Ti 2.44"], "heights_over_the_clean_slab's_highest_atom_but_H_ang": [1.52], "largest_move_of_a_slab_atom_but_H_ang": 0.1, "bader_charge_e": 0.39, "atoms'_Hirshfeld_moments_muB": [0.0], "moment_of_the_cell_muB": 0.0, "work_function_eV": 4.83}}, "free_atom's_unpaired_electrons": {"r²SCAN+rVV10": 0.0, "RPBE": 0.0, "PBEsol": 0.0}, "bulk_metal_cohesive_energy_eV": {"r²SCAN+rVV10": 4.44, "RPBE": 3.09, "PBEsol": 4.44}, "clean_slab_in_r²SCAN+rVV10": {"work_function_eV": 5.64}, "other_runs": "Those of the lone adatom, the clean slab and the other references are in this pair's record of two atoms, and each smaller cluster's in its own.", "run_times": ["relaxations with a learned potential, and not DFT, 4 runs (111 atoms): 1 to 18 s each on one shared H100.", "search for a cluster's structures on the learned potential PET-MAD-S v1.6.0 (111 atoms): 318 s on 8 vCPUs (AMD EPYC).", "search for a cluster's structures on the learned potential PET-OMat-S v1.0.0 (111 atoms): 268 s on 8 vCPUs (Intel Xeon).", "r²SCAN+rVV10 points of a first look at a cluster, in the DFT code, 8 runs (111 atoms): 95 to 264 s each on 8 vCPUs (AMD EPYC, AMD EPYC 9755, Intel Xeon).", "r²SCAN+rVV10 points of a first look at a cluster (first steps chosen on PET-MAD-S v1.6.0, corrected to them), in the DFT code, 5 runs (111 atoms): 102 to 531 s each on 8 vCPUs (AMD EPYC, AMD EPYC 9755, Intel Xeon).", "r²SCAN+rVV10 points of a first look at a cluster (first steps chosen on PET-OMat-S v1.0.0, corrected to them), in the DFT code, 5 runs (111 atoms): 117 to 432 s each on 8 vCPUs (AMD EPYC 9755, Intel Xeon).", "r²SCAN+rVV10 points that relax a cluster, with the search for lower states (first steps chosen on PET-MAD-S v1.6.0, corrected to them), in the DFT code, 3 runs (111 atoms): 1,166 to 2,376 s each on 32 vCPUs (AMD EPYC).", "r²SCAN+rVV10 points that relax a cluster, with the search for lower states, in the DFT code (111 atoms): 1,275 s on 32 vCPUs (AMD EPYC).", "RPBE points that relax a cluster, with the search for lower states (first steps chosen on PET-MAD-S v1.6.0, corrected to them), in the DFT code, 2 runs (111 atoms): 536 to 845 s each on 32 vCPUs (AMD EPYC, Intel Xeon).", "PBEsol points that relax a cluster, with the search for lower states (first steps chosen on PET-MAD-S v1.6.0, corrected to them), in the DFT code, 2 runs (111 atoms): 429 to 507 s each on 32 vCPUs (AMD EPYC, Intel Xeon).", "r²SCAN+rVV10 single points of a cluster lifted off its slab, with the search for lower states, in the DFT code, 2 runs (3 atoms): 214 to 441 s each on 8 vCPUs (AMD EPYC)."]}